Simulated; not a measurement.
{"series": "Adsorption of SiH(NMe2)3 on hydroxylated (0001) faces of semiconductors", "what_changes": "the compound", "about": "These values are gathered from the members' own records, and the series may have further members that aren't given here. A pair of members is compared in the methods that have both. The methods disagree on it if two put it in opposite orders, each by more than any stated margin, and it's otherwise too close to tell if one is within that margin. Signs are counted likewise. A percentage is null where the mean size is within the margin. Agreement between methods doesn't show that they're right.", "quantities": [{"quantity": "adsorption energy, in eV", "methods_and_checks": ["Plane-wave PAW DFT, with one adsorbate in a periodic slab's cell. A learned potential proposed the poses, r²SCAN+rVV10 relaxed the best, and the other functionals took its lowest structure, which they relaxed again on metals and left as it was elsewhere, so another form may be lower in them. Each value is for the lowest structure found in which the adsorbate stays whole, counted from the clean slab and the free adsorbate, and is negative for binding. A member that reacted in every start, or in effect in its lowest structure, is missing. Reactions weren't searched for and no barrier was calculated, so a member with no remark on a lower product may be only metastable too. Members can also differ in their cell, as each one's coverage shows, and unlike surfaces in their slab's thickness and in how fully they're ended."], "members": [{"member": "4H-SiC(0001), with one OH on each top Si atom", "note": "1.0 per nm²; no bond to the surface; its class is unchecked against measurements", "r²SCAN+rVV10": -0.63, "rev-vdW-DF2": -0.52, "RPBE-D3": -0.57, "HSE06-D3": -0.61, "ωB97M-V": -0.69}, {"member": "GaN(0001), with OH on three in four of the top Ga atoms and H₂O on the rest", "note": "1.0 per nm²; hydrogen-bonded; counted from a metastable form of the clean slab; its class is unchecked against measurements", "r²SCAN+rVV10": -0.69, "rev-vdW-DF2": -0.57, "RPBE-D3": -0.6, "HSE06-D3": -0.71, "ωB97M-V": -0.71}, {"member": "hydroxylated wurtzite ZnO(0001), with 5.6 bridging OH per nm²", "note": "0.9 per nm²; Si bonded to the surface's O at 1.75 Å, with 3 Zn–O bonds of the slab opened; its class is unchecked against measurements", "r²SCAN+rVV10": -1.77, "rev-vdW-DF2": -1.29, "RPBE-D3": -1.74, "HSE06-D3": -1.75, "ωB97M-V": -1.74}], "agreement": {"margin": 0.05, "all methods": {"on_each_member's_sign": {"agree": 3, "disagree": 0}, "on_each_pair's_order": {"agree": 2, "disagree": 0, "too_close_to_tell": 1}}, "rev-vdW-DF2 against r²SCAN+rVV10": {"on_each_member's_sign": {"agree": 3, "disagree": 0}, "on_each_pair's_order": {"agree": 2, "disagree": 0, "too_close_to_tell": 1}, "mean_difference": 0.237, "mean_absolute_difference_as_percent_of_the_mean_size": 23.0, "mean_absolute_difference_in_changes_between_members_as_percent_of_their_mean_size": 32.5}, "RPBE-D3 against r²SCAN+rVV10": {"on_each_member's_sign": {"agree": 3, "disagree": 0}, "on_each_pair's_order": {"agree": 2, "disagree": 0, "too_close_to_tell": 1}, "mean_difference": 0.06, "mean_absolute_difference_as_percent_of_the_mean_size": 5.8, "mean_absolute_difference_in_changes_between_members_as_percent_of_their_mean_size": 5.3}, "HSE06-D3 against r²SCAN+rVV10": {"on_each_member's_sign": {"agree": 3, "disagree": 0}, "on_each_pair's_order": {"agree": 3, "disagree": 0}, "mean_difference": 0.00667, "mean_absolute_difference_as_percent_of_the_mean_size": 1.9, "mean_absolute_difference_in_changes_between_members_as_percent_of_their_mean_size": 3.5}, "ωB97M-V against r²SCAN+rVV10": {"on_each_member's_sign": {"agree": 3, "disagree": 0}, "on_each_pair's_order": {"agree": 2, "disagree": 0, "too_close_to_tell": 1}, "mean_difference": -0.0167, "mean_absolute_difference_as_percent_of_the_mean_size": 3.6, "mean_absolute_difference_in_changes_between_members_as_percent_of_their_mean_size": 7.9}}}]}